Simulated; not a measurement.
{"material": "I-42m Zr₃GeO₈(101) on P6₃/mmc MoTe₂(0001)", "family": "junctions of semiconductors and insulators", "design": {"substrate": "MoTe2", "film": "Zr3GeO8", "fit": 1}, "method": "One abrupt interface between two stoichiometric slabs in vacuum, at 0 K, with the film strained to the substrate. Indices are on the axes of each space group's standard setting. Each crystal was relaxed beforehand in r²SCAN+rVV10 in VASP. The learned potential PET-MAD ranked its faces and endings, and with D3 chose the arrangement, and but for magnetic metals and some other magnets set the film's thinning and inner displacements and each slab's far face, which DFT holds as they are. r²SCAN+rVV10 in our DFT code (PAW, 480 eV, dipole correction) relaxed up to 6 Å on each side of the interface, and the same atoms of each slab alone, for up to three pairs of endings. The values are those of the pair with the highest work of separation less the cost of its two cuts, which is the potential's less what the bare slabs gain in DFT. Band edges are those of the unstrained bulk crystals in HSE06, plus any spin–orbit shift from r²SCAN in VASP, lined up by the atoms' potentials in each slab's middle, and followed to the interface along any field there.", "check_against_measurements": {"summary": "The valence offsets were compared with published measurements on 103 pairs, whatever face was measured, and the conduction offsets on 40, many of them derived from measured gaps. They were 0.91 and 0.93 eV off (root mean square). Half of the valence offsets were within 0.38 eV, but 19 missed by over 1 eV, and the worst by 3.9 eV. Sorted afterwards, those with a face that is said to be made neutral by a partly filled plane, or with a warning of a field, did no better than predicting no change, and those with a gap of over 6 eV were about 1.2 eV off. The work and the dipole are unchecked. About a fifth of the library was added after this comparison: most of its magnets, ordered alloys and semimetals, every crystal of over 24 atoms, and those with Pr, Nd or a noble gas.", "properties": {"valence offset": {"bar": "missed, with a mean error in a change of 0.92 eV, against a bar of 0.35 and 1.76 for predicting no change", "least_change_taken_as_resolved": "0.95 eV"}, "conduction offset": {"bar": "missed, with a mean error in a change of 0.70 eV, against a bar of 0.35 and 1.42 for predicting no change", "least_change_taken_as_resolved": "0.95 eV"}}}, "known_limit": "Our DFT code often warns that a k-mesh, which is shifted off Γ, lacks the crystal's symmetry. For 107 bulk crystals with that warning, the HSE06 gaps were within 0.1 eV of VASP's. Its effect on the slabs is untested.", "warnings": ["Nothing tests how far the two crystals would react in time, or whether this interface could be grown. Other faces, endings or oxygen contents can give very different values."], "caution": "Some of these results are doubtful; see the notes after them.", "substrate": {"formula": "MoTe2", "space_group": "P6_3/mmc", "lattice_lengths_A": [3.546, 3.546, 14.239], "face": "(0001)", "cells_in_the_ending": 1, "outer_planes_before_relaxing": "Te, Mo at 1.8 Å", "on_the_relaxed_bare_face": "each element's outermost atom lies at a depth of 0.0 Å for Te and 1.8 Å for Mo", "hse06_gap_eV": 1.21, "r2scan_rvv10_gap_without_spin_orbit_coupling_eV": 0.9, "spin_orbit_coupling_included": true, "bare_ionisation_energy_eV": 5.14, "bare_electron_affinity_eV": 3.93}, "film": {"formula": "Zr3GeO8", "space_group": "I-42m", "lattice_lengths_A": [5.009, 5.009, 10.454], "face": "(101)", "cells_in_the_ending": 1, "outer_planes_before_relaxing": "ZrO, O₂ at 0.8 Å, Ge at 1.4 Å, O₂ at 2.0 Å", "on_the_relaxed_bare_face": "each element's outermost atom lies at a depth of 0.0 Å for O, 0.6 Å for Zr and 1.2 Å for Ge", "note": "The lattice lengths are the unstrained crystal's, and the bare levels the strained film's.", "hse06_gap_eV": 5.72, "r2scan_rvv10_gap_without_spin_orbit_coupling_eV": 4.58, "spin_orbit_coupling_included": true, "bare_ionisation_energy_eV": 7.54, "bare_electron_affinity_eV": 1.83}, "fit": "3 cells of Zr₃GeO₈(101) on 8 of MoTe₂(0001), with [11-1] along [1-100], in 87.1 Å² and 240 atoms; the film is strained by +3.1% and −3.0% in the plane and +0.2% along its normal", "values": {"valence_offset_eV": -2.21, "conduction_offset_eV": 2.3, "work_of_separation_J_per_m2": 0.49, "shortest_distance_across_A": 3.03, "interface_dipole_eV": 0.19, "alignment": "straddling (type I), with the lower conduction edge in MoTe₂ and the higher valence edge in MoTe₂"}, "standard_errors": {"valence_offset_eV": 0.08, "conduction_offset_eV": 0.08, "interface_dipole_eV": 0.08}, "definitions": {"valence_offset_eV": "The film's valence edge less the substrate's.", "conduction_offset_eV": "The film's conduction edge less the substrate's.", "work_of_separation_J_per_m2": "The energy to part the interface into two relaxed slabs, with the film still strained.", "shortest_distance_across_A": "The shortest distance between an atom of the substrate and one of the film.", "interface_dipole_eV": "How far joining raises the film's levels against the substrate's, from where a common vacuum level puts them.", "standard_errors": "Rough allowances for tied endings, a field in a slab, charge in r²SCAN's bands or a semimetal's gap on the k-mesh. They aren't statistical, and leave out the method's own error."}, "search": ["the learned potential PET-MAD, with D3's dispersion, relaxed 48 placings of 3 pairs of endings, and has a work of separation of 0.54 J/m² for this one", "MoTe₂ ends, before relaxing and in one cell of its face, in Te, Mo at 1.8 Å", "Zr₃GeO₈ ends, before relaxing and in one cell of its face, in ZrO, O₂ at 0.8 Å, Ge at 1.4 Å, O₂ at 2.0 Å"], "other_endings": ["in the same DFT with Zr₃GeO₈ ending in ZrO, O at 0.3 Å, ZrO at 1.2 Å, O₂ at 1.8 Å, which ranks 0.07 J/m² behind: valence offset −2.32 eV, conduction offset +2.19 eV, dipole +0.35 eV and work of separation 0.45 J/m², with a bare ionisation energy of 7.81 eV for Zr₃GeO₈ and O–Te nearest across (its joined cell's furthest atom, of O, moved 0.73 Å; less sure, for a field in a slab)", "in the same DFT with Zr₃GeO₈ ending in O, ZrO at 0.6 Å, ZrO at 1.5 Å, O at 1.8 Å (the cut goes through a plane of O₂, and leaves it partly filled, with O), which ranks 0.19 J/m² behind: valence offset −2.31 eV, conduction offset +2.20 eV, dipole +1.32 eV and work of separation 0.47 J/m², with a bare ionisation energy of 8.77 eV for Zr₃GeO₈ and O–Te nearest across (its joined cell's furthest atom, of O, moved 0.46 Å; less sure, for a field in a slab)"], "bonding": "shortest distance across 3.03 Å (O–Te, the film's atom first); contacts within 1.17 times their covalent radii and 0.7 Å of both atoms' shortest: Zr–Te 4.6 per nm² at 3.25–3.59 Å", "structure": {"cell_A": [[0.0, 6.142, 0.0], [-14.183, 0.0, 0.0], [0.0, 0.0, 60.48]], "symbols": "Te Mo Te Te Mo Te Te Mo Te Te Mo Te Te Mo Te Te Mo Te Te Mo Te Te Mo Te Te Mo Te Te Mo Te Te Mo Te Te Mo Te Te Mo Te Te Mo Te Te Mo Te Te Mo Te Te Mo Te Te Mo Te Te Mo Te Te Mo Te Te Mo Te Te Mo Te Te Mo Te Te Mo Te Te Mo Te Te Mo Te Te Mo Te Te Mo Te Te Mo Te Te Mo Te Te Mo Te Te Mo Te O Zr O O Zr O O Ge O O Zr O O Zr O O Zr O O Ge O O Zr O O Zr O O Zr O O Ge O O Zr O O Zr O O Zr O O Ge O O Zr O O Zr O O Zr O O Ge O O Zr O O Zr O O Zr O O Ge O O Zr O O Zr O O Zr O O Ge O O Zr O O Zr O O Zr O O Ge O O Zr O O Zr O O Zr O O Ge O O Zr O O Zr O O Zr O O Ge O O Zr O O Zr O O Zr O O Ge O O Zr O O Zr O O Zr O O Ge O O Zr O", "substrate_atoms": 96, "positions_from_the_learned_potential_A": [[-8.87, 1.02, 7.71], [-10.64, 2.05, 9.5], [-8.87, 1.02, 11.29], [-10.64, 2.05, 14.77], [-8.86, 1.02, 16.56], [-10.64, 2.05, 18.36], [-8.86, 1.02, 21.89], [-10.64, 2.05, 23.68], [-8.86, 1.02, 25.48], [-10.71, 1.99, 28.97], [-8.95, 0.98, 30.8], [-10.76, 1.99, 32.55], [-10.64, 4.09, 7.71], [-12.42, 5.12, 9.5], [-10.64, 4.09, 11.29], [-12.41, 5.12, 14.77], [-10.64, 4.09, 16.56], [-12.41, 5.12, 18.36], [-10.64, 4.09, 21.89], [-12.41, 5.12, 23.68], [-10.64, 4.09, 25.48], [-12.51, 5.06, 28.96], [-10.74, 4.04, 30.74], [-12.48, 5.1, 32.53], [-5.32, 1.02, 7.71], [-7.1, 2.05, 9.5], [-5.32, 1.02, 11.29], [-7.09, 2.05, 14.77], [-5.32, 1.02, 16.56], [-7.09, 2.05, 18.36], [-5.32, 1.02, 21.89], [-7.09, 2.05, 23.68], [-5.32, 1.02, 25.48], [-7.19, 1.99, 28.98], [-5.42, 0.97, 30.77], [-7.16, 1.98, 32.6], [-7.1, 4.09, 7.71], [-8.87, 5.12, 9.5], [-7.1, 4.09, 11.29], [-8.86, 5.12, 14.77], [-7.09, 4.09, 16.56], [-8.86, 5.12, 18.36], [-7.09, 4.09, 21.89], [-8.86, 5.12, 23.68], [-7.09, 4.09, 25.48], [-8.95, 5.07, 28.98], [-7.18, 4.02, 30.78], [-8.96, 5.04, 32.54], [-1.78, 1.02, 7.71], [-3.55, 2.05, 9.5], [-1.78, 1.02, 11.29], [-3.55, 2.05, 14.77], [-1.77, 1.02, 16.56], [-3.55, 2.05, 18.36], [-1.77, 1.02, 21.89], [-3.55, 2.05, 23.68], [-1.77, 1.02, 25.48], [-3.64, 2.01, 28.99], [-1.86, 0.99, 30.79], [-3.65, 2.03, 32.55], [-3.55, 4.09, 7.71], [-5.33, 5.12, 9.5], [-3.55, 4.09, 11.29], [-5.32, 5.12, 14.77], [-3.55, 4.09, 16.56], [-5.32, 5.12, 18.36], [-3.55, 4.09, 21.89], [-5.32, 5.12, 23.68], [-3.55, 4.09, 25.48], [-5.41, 5.06, 28.98], [-3.64, 4.07, 30.78], [-5.42, 5.07, 32.57], [-12.42, 1.02, 7.71], [-0.01, 2.05, 9.5], [-12.42, 1.02, 11.29], [-14.18, 2.05, 14.77], [-12.41, 1.02, 16.56], [-14.18, 2.05, 18.36], [-12.41, 1.02, 21.89], [-14.18, 2.05, 23.68], [-12.41, 1.02, 25.48], [-0.11, 2.02, 28.97], [-12.5, 0.98, 30.73], [-0.07, 2.0, 32.56], [-0.0, 4.09, 7.71], [-1.78, 5.12, 9.5], [-0.01, 4.09, 11.29], [-1.77, 5.12, 14.77], [0.0, 4.09, 16.56], [-1.77, 5.12, 18.36], [0.0, 4.09, 21.89], [-1.77, 5.12, 23.68], [0.0, 4.09, 25.48], [-1.86, 5.09, 28.99], [-0.09, 4.06, 30.78], [-1.85, 5.09, 32.6], [-3.93, 2.37, 52.77], [-8.21, 2.61, 52.06], [-9.56, 1.22, 52.36], [-7.27, 0.68, 51.41], [-4.49, 3.62, 51.32], [-6.56, 3.22, 50.89], [-4.55, 1.27, 50.51], [-6.13, 0.55, 50.08], [-10.29, 1.04, 49.47], [-3.55, 3.41, 49.45], [-7.27, 3.71, 48.92], [-6.83, 1.44, 48.73], [-8.87, 2.79, 47.97], [-8.75, 0.68, 47.82], [-5.69, 3.46, 47.63], [-3.18, 2.88, 46.94], [-5.4, 1.69, 46.67], [-7.38, 1.25, 46.22], [-10.02, 1.5, 46.15], [-6.8, 4.86, 45.56], [-6.35, 3.25, 44.98], [-4.39, 1.53, 44.9], [-8.14, 1.82, 44.39], [-2.9, 3.59, 44.18], [-9.74, 0.88, 43.49], [-4.87, 2.87, 43.29], [-6.55, 1.56, 43.1], [-8.8, 3.01, 42.42], [-6.28, 5.92, 42.14], [-3.54, 3.43, 41.69], [-6.18, 3.69, 41.62], [-7.69, 2.95, 41.03], [-7.22, 1.36, 40.4], [-10.0, 1.64, 40.32], [-4.24, 3.98, 39.85], [-3.86, 1.74, 39.76], [-5.9, 3.13, 38.88], [-5.7, 0.99, 38.78], [-7.4, 5.85, 38.52], [-9.65, 1.22, 37.72], [-6.93, 4.15, 37.44], [-4.24, 1.66, 37.31], [-6.84, 1.72, 36.86], [-8.5, 1.2, 36.34], [-3.49, 3.62, 35.77], [-6.14, 3.86, 35.64], [-5.0, 2.22, 35.58], [-9.09, 2.31, 35.1], [-8.66, 4.41, 52.77], [-12.93, 4.66, 52.06], [-0.1, 3.26, 52.36], [-12.0, 2.73, 51.41], [-9.22, 5.67, 51.32], [-11.29, 5.27, 50.89], [-9.27, 3.32, 50.51], [-10.86, 2.59, 50.08], [-0.83, 3.09, 49.47], [-8.28, 5.45, 49.45], [-12.0, 5.76, 48.92], [-11.56, 3.48, 48.73], [-13.6, 4.83, 47.97], [-13.47, 2.73, 47.82], [-10.42, 5.51, 47.63], [-7.91, 4.92, 46.94], [-10.12, 3.73, 46.67], [-12.11, 3.3, 46.22], [-0.57, 3.55, 46.15], [-11.53, 0.77, 45.56], [-11.08, 5.29, 44.98], [-9.12, 3.58, 44.9], [-12.87, 3.86, 44.39], [-7.63, 5.64, 44.18], [-0.28, 2.93, 43.49], [-9.6, 4.92, 43.29], [-11.28, 3.61, 43.1], [-13.52, 5.06, 42.42], [-11.01, 1.82, 42.14], [-8.26, 5.48, 41.69], [-10.91, 5.73, 41.62], [-12.41, 5.0, 41.03], [-11.95, 3.4, 40.4], [-0.53, 3.68, 40.33], [-8.97, 6.02, 39.85], [-8.6, 3.79, 39.77], [-10.62, 5.17, 38.86], [-10.43, 3.03, 38.78], [-12.13, 1.75, 38.5], [-0.19, 3.24, 37.74], [-11.68, 0.06, 37.43], [-8.96, 3.71, 37.32], [-11.58, 3.75, 36.82], [-13.25, 3.21, 36.34], [-8.21, 5.67, 35.8], [-10.87, 5.91, 35.64], [-9.73, 4.27, 35.6], [-13.9, 4.31, 35.12], [-13.39, 0.32, 52.77], [-3.48, 0.56, 52.06], [-4.83, 5.31, 52.36], [-2.54, 4.78, 51.41], [-13.94, 1.58, 51.32], [-1.83, 1.18, 50.89], [-14.0, 5.36, 50.51], [-1.4, 4.64, 50.08], [-5.56, 5.14, 49.47], [-13.01, 1.36, 49.45], [-2.54, 1.67, 48.92], [-2.1, 5.53, 48.73], [-4.14, 0.74, 47.97], [-4.02, 4.77, 47.82], [-0.96, 1.41, 47.63], [-12.64, 0.83, 46.94], [-0.67, 5.78, 46.67], [-2.65, 5.35, 46.22], [-5.3, 5.6, 46.15], [-2.08, 2.82, 45.56], [-1.62, 1.2, 44.98], [-13.84, 5.62, 44.9], [-3.41, 5.91, 44.39], [-12.36, 1.54, 44.18], [-5.01, 4.98, 43.49], [-0.14, 0.82, 43.29], [-1.82, 5.65, 43.1], [-4.07, 0.97, 42.42], [-1.55, 3.87, 42.14], [-12.99, 1.39, 41.69], [-1.45, 1.64, 41.62], [-2.96, 0.9, 41.03], [-2.49, 5.45, 40.41], [-5.26, 5.73, 40.33], [-13.69, 1.92, 39.85], [-13.32, 5.84, 39.76], [-1.16, 1.07, 38.89], [-0.97, 5.07, 38.79], [-2.67, 3.8, 38.51], [-4.92, 5.3, 37.72], [-2.22, 2.09, 37.47], [-13.7, 5.73, 37.31], [-2.12, 5.79, 36.86], [-3.79, 5.27, 36.33], [-12.97, 1.55, 35.78], [-1.45, 1.8, 35.68], [-0.32, 0.15, 35.61], [-4.37, 0.25, 35.1]], "relaxed_positions_A": [[-8.87, 1.02, 7.71], [-10.64, 2.05, 9.5], [-8.87, 1.02, 11.29], [-10.64, 2.05, 14.77], [-8.86, 1.02, 16.56], [-10.64, 2.05, 18.36], [-8.86, 1.02, 21.89], [-10.64, 2.05, 23.68], [-8.86, 1.02, 25.48], [-10.69, 1.99, 28.95], [-8.95, 0.99, 30.8], [-10.76, 1.99, 32.56], [-10.64, 4.09, 7.71], [-12.42, 5.12, 9.5], [-10.64, 4.09, 11.29], [-12.41, 5.12, 14.77], [-10.64, 4.09, 16.56], [-12.41, 5.12, 18.36], [-10.64, 4.09, 21.89], [-12.41, 5.12, 23.68], [-10.64, 4.09, 25.48], [-12.5, 5.07, 28.95], [-10.74, 4.02, 30.74], [-12.48, 5.1, 32.52], [-5.32, 1.02, 7.71], [-7.1, 2.05, 9.5], [-5.32, 1.02, 11.29], [-7.09, 2.05, 14.77], [-5.32, 1.02, 16.56], [-7.09, 2.05, 18.36], [-5.32, 1.02, 21.89], [-7.09, 2.05, 23.68], [-5.32, 1.02, 25.48], [-7.18, 1.98, 28.99], [-5.41, 0.95, 30.77], [-7.14, 1.98, 32.6], [-7.1, 4.09, 7.71], [-8.87, 5.12, 9.5], [-7.1, 4.09, 11.29], [-8.86, 5.12, 14.77], [-7.09, 4.09, 16.56], [-8.86, 5.12, 18.36], [-7.09, 4.09, 21.89], [-8.86, 5.12, 23.68], [-7.09, 4.09, 25.48], [-8.93, 5.07, 29.0], [-7.15, 4.02, 30.78], [-8.96, 5.03, 32.53], [-1.78, 1.02, 7.71], [-3.55, 2.05, 9.5], [-1.78, 1.02, 11.29], [-3.55, 2.05, 14.77], [-1.77, 1.02, 16.56], [-3.55, 2.05, 18.36], [-1.77, 1.02, 21.89], [-3.55, 2.05, 23.68], [-1.77, 1.02, 25.48], [-3.63, 2.02, 29.0], [-1.85, 0.99, 30.78], [-3.64, 2.04, 32.54], [-3.55, 4.09, 7.71], [-5.33, 5.12, 9.5], [-3.55, 4.09, 11.29], [-5.32, 5.12, 14.77], [-3.55, 4.09, 16.56], [-5.32, 5.12, 18.36], [-3.55, 4.09, 21.89], [-5.32, 5.12, 23.68], [-3.55, 4.09, 25.48], [-5.4, 5.06, 28.97], [-3.63, 4.09, 30.78], [-5.41, 5.07, 32.59], [-12.42, 1.02, 7.71], [-0.01, 2.05, 9.5], [-12.42, 1.02, 11.29], [-14.18, 2.05, 14.77], [-12.41, 1.02, 16.56], [-14.18, 2.05, 18.36], [-12.41, 1.02, 21.89], [-14.18, 2.05, 23.68], [-12.41, 1.02, 25.48], [-0.1, 2.02, 28.97], [-12.48, 0.99, 30.72], [-0.06, 2.01, 32.55], [-0.0, 4.09, 7.71], [-1.78, 5.12, 9.5], [-0.01, 4.09, 11.29], [-1.77, 5.12, 14.77], [0.0, 4.09, 16.56], [-1.77, 5.12, 18.36], [0.0, 4.09, 21.89], [-1.77, 5.12, 23.68], [0.0, 4.09, 25.48], [-1.86, 5.1, 28.98], [-0.08, 4.07, 30.77], [-1.84, 5.1, 32.59], [-3.91, 2.38, 52.77], [-8.19, 2.62, 52.06], [-9.54, 1.23, 52.36], [-7.25, 0.69, 51.41], [-4.47, 3.63, 51.32], [-6.54, 3.23, 50.89], [-4.53, 1.28, 50.51], [-6.11, 0.56, 50.08], [-10.27, 1.05, 49.47], [-3.53, 3.42, 49.44], [-7.25, 3.72, 48.92], [-6.81, 1.45, 48.73], [-8.85, 2.8, 47.97], [-8.73, 0.69, 47.82], [-5.67, 3.47, 47.63], [-3.17, 2.89, 46.94], [-5.38, 1.7, 46.67], [-7.36, 1.26, 46.22], [-10.01, 1.51, 46.15], [-6.79, 4.87, 45.56], [-6.33, 3.26, 44.98], [-4.37, 1.54, 44.9], [-8.12, 1.83, 44.39], [-2.88, 3.6, 44.18], [-9.72, 0.89, 43.49], [-4.85, 2.88, 43.29], [-6.53, 1.57, 43.1], [-8.78, 3.02, 42.42], [-6.26, 5.93, 42.14], [-3.52, 3.44, 41.69], [-6.16, 3.7, 41.62], [-7.67, 2.96, 41.03], [-7.2, 1.37, 40.41], [-9.97, 1.64, 40.33], [-4.23, 3.99, 39.85], [-3.83, 1.74, 39.75], [-5.88, 3.14, 38.9], [-5.69, 1.0, 38.78], [-7.38, 5.86, 38.52], [-9.63, 1.23, 37.72], [-6.92, 4.16, 37.46], [-4.23, 1.67, 37.3], [-6.83, 1.73, 36.87], [-8.49, 1.21, 36.33], [-3.49, 3.63, 35.75], [-6.14, 3.87, 35.67], [-4.99, 2.23, 35.58], [-9.07, 2.32, 35.1], [-8.64, 4.43, 52.77], [-12.92, 4.67, 52.06], [-0.09, 3.27, 52.36], [-11.98, 2.74, 51.41], [-9.2, 5.68, 51.32], [-11.27, 5.28, 50.89], [-9.26, 3.33, 50.51], [-10.84, 2.6, 50.08], [-0.81, 3.1, 49.47], [-8.26, 5.46, 49.44], [-11.98, 5.77, 48.92], [-11.54, 3.49, 48.73], [-13.58, 4.84, 47.97], [-13.46, 2.74, 47.82], [-10.4, 5.52, 47.63], [-7.89, 4.93, 46.94], [-10.11, 3.74, 46.67], [-12.09, 3.31, 46.22], [-0.55, 3.56, 46.15], [-11.51, 0.78, 45.56], [-11.06, 5.3, 44.98], [-9.1, 3.59, 44.9], [-12.85, 3.87, 44.39], [-7.61, 5.65, 44.18], [-0.27, 2.94, 43.49], [-9.58, 4.93, 43.29], [-11.26, 3.62, 43.1], [-13.51, 5.07, 42.42], [-10.99, 1.83, 42.14], [-8.25, 5.49, 41.69], [-10.89, 5.74, 41.62], [-12.4, 5.01, 41.03], [-11.92, 3.41, 40.41], [-0.51, 3.69, 40.33], [-8.96, 6.03, 39.85], [-8.58, 3.8, 39.76], [-10.61, 5.18, 38.87], [-10.41, 3.04, 38.78], [-12.11, 1.76, 38.51], [-0.16, 3.24, 37.76], [-11.67, 0.06, 37.44], [-8.94, 3.72, 37.32], [-11.57, 3.75, 36.84], [-13.24, 3.21, 36.34], [-8.19, 5.69, 35.81], [-10.85, 5.92, 35.66], [-9.71, 4.29, 35.6], [-13.89, 4.31, 35.13], [-13.37, 0.33, 52.77], [-3.46, 0.57, 52.06], [-4.81, 5.32, 52.36], [-2.53, 4.79, 51.41], [-13.93, 1.59, 51.32], [-1.82, 1.19, 50.89], [-13.98, 5.37, 50.51], [-1.38, 4.65, 50.08], [-5.54, 5.15, 49.47], [-12.99, 1.37, 49.44], [-2.52, 1.68, 48.92], [-2.09, 5.54, 48.73], [-4.12, 0.75, 47.97], [-4.0, 4.78, 47.82], [-0.94, 1.42, 47.63], [-12.62, 0.84, 46.94], [-0.65, 5.79, 46.67], [-2.64, 5.36, 46.22], [-5.28, 5.61, 46.15], [-2.06, 2.83, 45.56], [-1.61, 1.21, 44.98], [-13.83, 5.63, 44.9], [-3.39, 5.92, 44.39], [-12.34, 1.55, 44.18], [-4.99, 4.99, 43.49], [-0.12, 0.83, 43.29], [-1.8, 5.66, 43.1], [-4.05, 0.98, 42.42], [-1.53, 3.88, 42.14], [-12.97, 1.4, 41.69], [-1.43, 1.65, 41.62], [-2.94, 0.91, 41.03], [-2.47, 5.46, 40.42], [-5.24, 5.74, 40.33], [-13.68, 1.93, 39.84], [-13.3, 5.84, 39.76], [-1.15, 1.07, 38.9], [-0.96, 5.08, 38.79], [-2.66, 3.81, 38.52], [-4.9, 5.31, 37.73], [-2.21, 2.1, 37.48], [-13.69, 5.74, 37.31], [-2.12, 5.79, 36.87], [-3.78, 5.28, 36.33], [-12.96, 1.54, 35.79], [-1.43, 1.8, 35.7], [-0.31, 0.15, 35.61], [-4.37, 0.25, 35.1]], "largest_force_eV_per_A": 0.061}, "notes_on_the_results": {"warnings": ["The slab of Zr₃GeO₈ carries a field, by which its levels are put 0.50 eV lower at the interface than in its middle. The values are less sure for that."]}, "run_times": ["structure search with the learned potential PET-MAD and D3 (240 atoms): 1,128 s on 16 vCPUs (AMD EPYC).", "r²SCAN+rVV10 potentials and edges of a bulk crystal in our DFT code, 2 runs (6 to 12 atoms): 4 to 9 s each on 16 vCPUs (AMD EPYC, Intel Xeon).", "HSE06 band edges of a bulk crystal in our DFT code, 2 runs (6 to 12 atoms): 13 to 31 s each on 16 vCPUs (AMD EPYC, Intel Xeon).", "r²SCAN+rVV10 relaxation of a slab in our DFT code, 7 runs (96 to 240 atoms): 107 to 3,449 s each on 16 vCPUs (AMD EPYC, Intel Xeon).", "r²SCAN+rVV10 single point of a slab in our DFT code, 7 runs (96 to 240 atoms): 74 to 600 s each on 16 vCPUs (AMD EPYC, Intel Xeon)."]}